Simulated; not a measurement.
{"material": "Fm-3m SrS(100) on P4/nmm BaHBr(001)", "family": "junctions of semiconductors and insulators", "design": {"substrate": "BaHBr", "film": "SrS", "fit": 1}, "method": "One abrupt interface between two stoichiometric slabs in vacuum, at 0 K, with the film strained to the substrate. Indices are on the axes of each space group's standard setting. Each crystal was relaxed beforehand in r²SCAN+rVV10 in VASP. The learned potential PET-MAD ranked its faces and endings, and with D3 chose the arrangement, and but for magnetic metals and some other magnets set the film's thinning and inner displacements and each slab's far face, which DFT holds as they are. r²SCAN+rVV10 in our DFT code (PAW, 480 eV, dipole correction) relaxed up to 6 Å on each side of the interface, and the same atoms of each slab alone, for up to three pairs of endings. The values are those of the pair with the highest work of separation less the cost of its two cuts, which is the potential's less what the bare slabs gain in DFT. Band edges are those of the unstrained bulk crystals in HSE06, plus any spin–orbit shift from r²SCAN in VASP, lined up by the atoms' potentials in each slab's middle, and followed to the interface along any field there.", "check_against_measurements": {"summary": "The valence offsets were compared with published measurements on 103 pairs, whatever face was measured, and the conduction offsets on 40, many of them derived from measured gaps. They were 0.91 and 0.93 eV off (root mean square). Half of the valence offsets were within 0.38 eV, but 19 missed by over 1 eV, and the worst by 3.9 eV. Sorted afterwards, those with a face that is said to be made neutral by a partly filled plane, or with a warning of a field, did no better than predicting no change, and those with a gap of over 6 eV were about 1.2 eV off. The work and the dipole are unchecked. About a fifth of the library was added after this comparison: most of its magnets, ordered alloys and semimetals, every crystal of over 24 atoms, and those with Pr, Nd or a noble gas.", "properties": {"valence offset": {"bar": "missed, with a mean error in a change of 0.92 eV, against a bar of 0.35 and 1.76 for predicting no change", "least_change_taken_as_resolved": "0.95 eV"}, "conduction offset": {"bar": "missed, with a mean error in a change of 0.70 eV, against a bar of 0.35 and 1.42 for predicting no change", "least_change_taken_as_resolved": "0.95 eV"}}}, "known_limit": "Our DFT code often warns that a k-mesh, which is shifted off Γ, lacks the crystal's symmetry. For 107 bulk crystals with that warning, the HSE06 gaps were within 0.1 eV of VASP's. Its effect on the slabs is untested.", "warnings": ["Nothing tests how far the two crystals would react in time, or whether this interface could be grown. Other faces, endings or oxygen contents can give very different values."], "substrate": {"formula": "BaHBr", "space_group": "P4/nmm", "lattice_lengths_A": [4.518, 4.518, 7.338], "face": "(001)", "cells_in_the_ending": 1, "outer_planes_before_relaxing": "Br, Ba at 1.1 Å, H₂ at 2.5 Å", "on_the_relaxed_bare_face": "each element's outermost atom lies at a depth of 0.0 Å for Br, 1.2 Å for Ba and 2.6 Å for H", "hse06_gap_eV": 4.08, "r2scan_rvv10_gap_without_spin_orbit_coupling_eV": 3.44, "spin_orbit_coupling_included": true, "bare_ionisation_energy_eV": 6.38, "bare_electron_affinity_eV": 2.3}, "film": {"formula": "SrS", "space_group": "Fm-3m", "lattice_lengths_A": [6.025, 6.025, 6.025], "face": "(100)", "cells_in_the_ending": 1, "outer_planes_before_relaxing": "SrS, SrS at 3.0 Å", "on_the_relaxed_bare_face": "each element's outermost atom lies at a depth of 0.0 Å for S and 0.0 Å for Sr", "note": "The lattice lengths are the unstrained crystal's, and the bare levels the strained film's.", "hse06_gap_eV": 3.42, "r2scan_rvv10_gap_without_spin_orbit_coupling_eV": 2.86, "spin_orbit_coupling_included": true, "bare_ionisation_energy_eV": 5.13, "bare_electron_affinity_eV": 1.71}, "fit": "9 cells of SrS(100) on 8 of BaHBr(001), with [01-1] along [110], in 163.3 Å² and 252 atoms; the film is strained by +0.0% and +0.0% in the plane and +0.2% along its normal", "values": {"valence_offset_eV": 0.83, "conduction_offset_eV": 0.17, "work_of_separation_J_per_m2": 0.24, "shortest_distance_across_A": 3.38, "interface_dipole_eV": -0.42, "alignment": "staggered (type II), with the lower conduction edge in BaHBr and the higher valence edge in SrS"}, "standard_errors": {}, "definitions": {"valence_offset_eV": "The film's valence edge less the substrate's.", "conduction_offset_eV": "The film's conduction edge less the substrate's.", "work_of_separation_J_per_m2": "The energy to part the interface into two relaxed slabs, with the film still strained.", "shortest_distance_across_A": "The shortest distance between an atom of the substrate and one of the film.", "interface_dipole_eV": "How far joining raises the film's levels against the substrate's, from where a common vacuum level puts them."}, "search": ["the learned potential PET-MAD, with D3's dispersion, relaxed 32 placings, and has a work of separation of 0.23 J/m² for this one", "BaHBr ends, before relaxing and in one cell of its face, in Br, Ba at 1.1 Å, H₂ at 2.5 Å", "SrS ends, before relaxing and in one cell of its face, in SrS, SrS at 3.0 Å"], "other_endings": [], "bonding": "shortest distance across 3.38 Å (Sr–Br, the film's atom first); contacts within 1.17 times their covalent radii and 0.7 Å of both atoms' shortest: Sr–Br 2.4 per nm² at 3.38–3.45 Å, Sr–Ba 3.1 per nm² at 4.53–4.72 Å", "structure": {"cell_A": [[9.036, 9.036, 0.0], [-9.036, 9.036, 0.0], [0.0, 0.0, 51.2]], "symbols": "Br Ba H H Ba Br Br Ba H H Ba Br Br Ba H H Ba Br Br Ba H H Ba Br Br Ba H H Ba Br Br Ba H H Ba Br Br Ba H H Ba Br Br Ba H H Ba Br Br Ba H H Ba Br Br Ba H H Ba Br Br Ba H H Ba Br Br Ba H H Ba Br Br Ba H H Ba Br Br Ba H H Ba Br Br Ba H H Ba Br Br Ba H H Ba Br Br Ba H H Ba Br Br Ba H H Ba Br Br Ba H H Ba Br Br Ba H H Ba Br Br Ba H H Ba Br Br Ba H H Ba Br Br Ba H H Ba Br Br Ba H H Ba Br Sr S Sr S Sr S Sr S Sr S Sr S Sr S Sr S Sr S Sr S Sr S Sr S Sr S Sr S Sr S Sr S Sr S Sr S Sr S Sr S Sr S Sr S Sr S Sr S Sr S Sr S Sr S Sr S Sr S Sr S Sr S Sr S Sr S Sr S Sr S Sr S Sr S Sr S Sr S Sr S Sr S Sr S Sr S Sr S Sr S Sr S Sr S Sr S Sr S Sr S Sr S Sr S Sr S Sr S", "substrate_atoms": 144, "positions_from_the_learned_potential_A": [[-2.26, 4.52, 6.57], [-4.52, 6.78, 7.74], [4.52, 13.55, 9.15], [-2.26, 6.78, 9.15], [-2.26, 4.52, 10.57], [-4.52, 6.78, 11.66], [-2.26, 4.52, 13.95], [-4.52, 6.78, 15.04], [-4.52, 4.52, 16.47], [-2.26, 6.78, 16.47], [-2.26, 4.52, 17.9], [-4.52, 6.78, 18.99], [-2.26, 4.52, 21.28], [-4.53, 6.77, 22.38], [-4.5, 4.51, 23.75], [-2.24, 6.78, 23.76], [-2.25, 4.52, 25.16], [-4.55, 6.74, 26.17], [-2.26, 9.04, 6.57], [-4.52, 11.3, 7.74], [-4.52, 9.04, 9.15], [-2.26, 11.29, 9.15], [-2.26, 9.04, 10.57], [-4.52, 11.29, 11.66], [-2.26, 9.04, 13.95], [-4.52, 11.29, 15.04], [-4.52, 9.04, 16.47], [-2.26, 11.29, 16.47], [-2.26, 9.04, 17.9], [-4.52, 11.29, 18.99], [-2.26, 9.04, 21.28], [-4.51, 11.29, 22.33], [-4.52, 9.05, 23.77], [-2.28, 11.29, 23.77], [-2.26, 9.03, 25.17], [-4.49, 11.24, 26.34], [-6.78, 9.04, 6.57], [0.0, 2.26, 7.74], [0.0, 18.07, 9.15], [2.25, 2.26, 9.15], [-6.78, 9.04, 10.57], [0.0, 2.26, 11.66], [-6.78, 9.04, 13.95], [0.0, 2.26, 15.04], [0.0, 0.0, 16.47], [2.26, 2.26, 16.47], [-6.78, 9.04, 17.9], [0.0, 2.26, 18.99], [-6.78, 9.04, 21.28], [-0.01, 2.25, 22.34], [-0.0, 0.01, 23.77], [2.26, 2.26, 23.78], [-6.78, 9.05, 25.17], [-0.04, 2.21, 26.33], [2.26, 4.52, 6.57], [0.0, 6.78, 7.74], [0.0, 4.52, 9.15], [2.25, 6.78, 9.15], [2.25, 4.52, 10.57], [0.0, 6.78, 11.66], [2.26, 4.52, 13.95], [0.0, 6.78, 15.04], [0.0, 4.52, 16.47], [2.26, 6.78, 16.47], [2.26, 4.52, 17.9], [0.0, 6.78, 18.99], [2.26, 4.52, 21.28], [-0.01, 6.79, 22.33], [0.01, 4.52, 23.77], [2.26, 6.77, 23.78], [2.25, 4.52, 25.11], [-0.04, 6.8, 26.34], [2.26, 9.04, 6.57], [0.0, 11.3, 7.74], [0.0, 9.04, 9.15], [2.25, 11.29, 9.15], [2.25, 9.04, 10.57], [0.0, 11.29, 11.66], [2.26, 9.04, 13.95], [0.0, 11.29, 15.04], [0.0, 9.04, 16.47], [2.26, 11.29, 16.47], [2.26, 9.04, 17.9], [0.0, 11.29, 18.99], [2.26, 9.04, 21.28], [0.0, 11.3, 22.37], [0.0, 9.02, 23.77], [2.25, 11.27, 23.76], [2.26, 9.02, 25.17], [0.04, 11.33, 26.2], [2.26, 13.56, 6.57], [0.0, 15.81, 7.74], [0.0, 13.55, 9.15], [2.25, 15.81, 9.15], [2.25, 13.56, 10.57], [0.0, 15.81, 11.66], [2.26, 13.55, 13.95], [0.0, 15.81, 15.04], [0.0, 13.55, 16.47], [-6.78, 6.78, 16.47], [2.26, 13.55, 17.9], [0.0, 15.81, 18.99], [2.26, 13.55, 21.28], [0.0, 15.81, 22.38], [-0.02, 13.55, 23.76], [-6.78, 6.79, 23.75], [2.26, 13.55, 25.17], [0.04, 15.78, 26.19], [-2.26, 13.56, 6.57], [4.52, 6.78, 7.74], [-4.52, 13.55, 9.15], [6.77, 6.78, 9.15], [-2.26, 13.56, 10.57], [4.52, 6.78, 11.66], [-2.26, 13.55, 13.95], [4.52, 6.78, 15.04], [4.52, 4.52, 16.47], [6.78, 6.78, 16.47], [-2.26, 13.55, 17.9], [4.52, 6.78, 18.99], [-2.26, 13.55, 21.28], [4.52, 6.78, 22.33], [4.51, 4.51, 23.78], [6.75, 6.77, 23.78], [-2.27, 13.55, 25.17], [4.55, 6.8, 26.34], [6.78, 9.04, 6.57], [4.52, 11.3, 7.74], [4.52, 9.04, 9.15], [6.77, 11.29, 9.15], [6.77, 9.04, 10.57], [4.52, 11.29, 11.66], [6.78, 9.04, 13.95], [4.52, 11.29, 15.04], [4.52, 9.04, 16.47], [-2.26, 2.26, 16.47], [6.78, 9.04, 17.9], [4.52, 11.29, 18.99], [6.78, 9.04, 21.28], [4.51, 11.3, 22.38], [4.52, 9.01, 23.77], [-2.25, 2.25, 23.77], [6.77, 9.04, 25.17], [4.49, 11.34, 26.19], [-3.84, 7.43, 44.59], [-3.84, 10.44, 44.63], [-6.85, 7.43, 41.65], [-3.84, 7.43, 41.63], [-3.84, 7.42, 38.63], [-6.86, 7.42, 38.63], [-6.86, 7.42, 35.61], [-3.84, 7.42, 35.61], [-3.83, 7.44, 32.59], [-6.86, 7.42, 32.59], [-6.85, 7.42, 29.64], [-3.82, 7.45, 29.65], [-0.83, 10.44, 44.59], [-0.83, 13.45, 44.63], [-3.84, 10.44, 41.65], [-0.83, 10.44, 41.63], [-0.83, 10.44, 38.63], [-3.84, 10.44, 38.63], [-3.84, 10.44, 35.61], [-0.83, 10.44, 35.61], [-0.84, 10.43, 32.59], [-3.85, 10.45, 32.61], [-3.85, 10.45, 29.61], [-0.85, 10.42, 29.64], [2.18, 13.45, 44.59], [-6.85, 7.43, 44.63], [-0.83, 13.45, 41.65], [2.18, 13.45, 41.63], [2.18, 13.45, 38.63], [-0.83, 13.45, 38.63], [-0.83, 13.45, 35.61], [2.18, 13.45, 35.61], [2.18, 13.45, 32.57], [-0.82, 13.45, 32.59], [-0.81, 13.45, 29.65], [2.19, 13.46, 29.48], [-0.83, 4.41, 44.59], [-0.83, 7.43, 44.63], [-3.84, 4.42, 41.65], [-0.83, 4.42, 41.63], [-0.83, 4.41, 38.63], [-3.84, 4.41, 38.63], [-3.84, 4.41, 35.61], [-0.83, 4.41, 35.61], [-0.84, 4.42, 32.58], [-3.85, 4.42, 32.59], [-3.85, 4.41, 29.64], [-0.85, 4.42, 29.58], [2.18, 7.43, 44.59], [2.18, 10.44, 44.63], [-0.83, 7.43, 41.65], [2.18, 7.43, 41.63], [2.18, 7.42, 38.63], [-0.83, 7.42, 38.63], [-0.83, 7.42, 35.61], [2.18, 7.42, 35.61], [2.19, 7.44, 32.58], [-0.82, 7.42, 32.6], [-0.81, 7.42, 29.61], [2.19, 7.46, 29.59], [5.19, 10.44, 44.59], [-3.84, 4.42, 44.63], [2.19, 10.44, 41.65], [5.2, 10.44, 41.63], [5.19, 10.44, 38.63], [2.18, 10.44, 38.63], [2.18, 10.44, 35.61], [5.19, 10.44, 35.61], [5.21, 10.43, 32.59], [2.18, 10.46, 32.59], [2.18, 10.45, 29.65], [5.22, 10.42, 29.64], [-6.85, 10.44, 44.59], [2.18, 4.42, 44.63], [-0.83, 1.4, 41.65], [-6.85, 10.44, 41.63], [-6.86, 10.44, 38.63], [-0.83, 1.4, 38.63], [-0.83, 1.4, 35.61], [-6.86, 10.44, 35.61], [-6.85, 10.42, 32.58], [-0.82, 1.42, 32.6], [-0.81, 1.42, 29.61], [-6.85, 10.42, 29.58], [-3.84, 13.45, 44.59], [5.2, 7.43, 44.63], [2.19, 4.42, 41.65], [-3.84, 13.45, 41.63], [-3.84, 13.45, 38.63], [2.18, 4.41, 38.63], [2.18, 4.41, 35.61], [-3.84, 13.45, 35.61], [-3.83, 13.45, 32.58], [2.18, 4.41, 32.59], [2.19, 4.42, 29.69], [-3.81, 13.46, 29.59], [-0.83, 16.46, 44.59], [-0.83, 1.4, 44.63], [5.2, 7.43, 41.65], [-0.83, 16.46, 41.63], [-0.83, 16.46, 38.63], [5.19, 7.42, 38.63], [5.19, 7.42, 35.61], [-0.83, 16.46, 35.61], [-0.84, 16.47, 32.59], [5.18, 7.42, 32.61], [5.18, 7.42, 29.61], [-0.85, 16.49, 29.65]], "relaxed_positions_A": [[-2.26, 4.52, 6.57], [-4.52, 6.78, 7.74], [4.52, 13.55, 9.15], [-2.26, 6.78, 9.15], [-2.26, 4.52, 10.57], [-4.52, 6.78, 11.66], [-2.26, 4.52, 13.95], [-4.52, 6.78, 15.04], [-4.52, 4.52, 16.47], [-2.26, 6.78, 16.47], [-2.26, 4.52, 17.9], [-4.52, 6.78, 18.99], [-2.26, 4.52, 21.28], [-4.52, 6.77, 22.41], [-4.5, 4.51, 23.76], [-2.23, 6.78, 23.78], [-2.25, 4.52, 25.2], [-4.55, 6.74, 26.18], [-2.26, 9.04, 6.57], [-4.52, 11.3, 7.74], [-4.52, 9.04, 9.15], [-2.26, 11.29, 9.15], [-2.26, 9.04, 10.57], [-4.52, 11.29, 11.66], [-2.26, 9.04, 13.95], [-4.52, 11.29, 15.04], [-4.52, 9.04, 16.47], [-2.26, 11.29, 16.47], [-2.26, 9.04, 17.9], [-4.52, 11.29, 18.99], [-2.26, 9.04, 21.28], [-4.51, 11.29, 22.36], [-4.52, 9.06, 23.78], [-2.28, 11.3, 23.78], [-2.26, 9.04, 25.2], [-4.48, 11.24, 26.35], [-6.78, 9.04, 6.57], [0.0, 2.26, 7.74], [0.0, 18.07, 9.15], [2.25, 2.26, 9.15], [-6.78, 9.04, 10.57], [0.0, 2.26, 11.66], [-6.78, 9.04, 13.95], [0.0, 2.26, 15.04], [0.0, 0.0, 16.47], [2.26, 2.26, 16.47], [-6.78, 9.04, 17.9], [0.0, 2.26, 18.99], [-6.78, 9.04, 21.28], [-0.01, 2.25, 22.36], [-0.0, 0.02, 23.78], [2.26, 2.27, 23.8], [-6.78, 9.05, 25.21], [-0.04, 2.21, 26.35], [2.26, 4.52, 6.57], [0.0, 6.78, 7.74], [0.0, 4.52, 9.15], [2.25, 6.78, 9.15], [2.25, 4.52, 10.57], [0.0, 6.78, 11.66], [2.26, 4.52, 13.95], [0.0, 6.78, 15.04], [0.0, 4.52, 16.47], [2.26, 6.78, 16.47], [2.26, 4.52, 17.9], [0.0, 6.78, 18.99], [2.26, 4.52, 21.28], [-0.01, 6.78, 22.36], [0.02, 4.52, 23.8], [2.26, 6.76, 23.8], [2.26, 4.52, 25.17], [-0.05, 6.81, 26.35], [2.26, 9.04, 6.57], [0.0, 11.3, 7.74], [0.0, 9.04, 9.15], [2.25, 11.29, 9.15], [2.25, 9.04, 10.57], [0.0, 11.29, 11.66], [2.26, 9.04, 13.95], [0.0, 11.29, 15.04], [0.0, 9.04, 16.47], [2.26, 11.29, 16.47], [2.26, 9.04, 17.9], [0.0, 11.29, 18.99], [2.26, 9.04, 21.28], [0.0, 11.3, 22.4], [0.0, 9.01, 23.78], [2.26, 11.27, 23.77], [2.26, 9.02, 25.2], [0.03, 11.33, 26.22], [2.26, 13.56, 6.57], [0.0, 15.81, 7.74], [0.0, 13.55, 9.15], [2.25, 15.81, 9.15], [2.25, 13.56, 10.57], [0.0, 15.81, 11.66], [2.26, 13.55, 13.95], [0.0, 15.81, 15.04], [0.0, 13.55, 16.47], [-6.78, 6.78, 16.47], [2.26, 13.55, 17.9], [0.0, 15.81, 18.99], [2.26, 13.55, 21.28], [0.01, 15.81, 22.41], [-0.02, 13.55, 23.77], [-6.78, 6.79, 23.76], [2.26, 13.55, 25.23], [0.04, 15.78, 26.2], [-2.26, 13.56, 6.57], [4.52, 6.78, 7.74], [-4.52, 13.55, 9.15], [6.77, 6.78, 9.15], [-2.26, 13.56, 10.57], [4.52, 6.78, 11.66], [-2.26, 13.55, 13.95], [4.52, 6.78, 15.04], [4.52, 4.52, 16.47], [6.78, 6.78, 16.47], [-2.26, 13.55, 17.9], [4.52, 6.78, 18.99], [-2.26, 13.55, 21.28], [4.52, 6.78, 22.36], [4.5, 4.52, 23.8], [6.75, 6.77, 23.79], [-2.27, 13.55, 25.2], [4.55, 6.81, 26.35], [6.78, 9.04, 6.57], [4.52, 11.3, 7.74], [4.52, 9.04, 9.15], [6.77, 11.29, 9.15], [6.77, 9.04, 10.57], [4.52, 11.29, 11.66], [6.78, 9.04, 13.95], [4.52, 11.29, 15.04], [4.52, 9.04, 16.47], [-2.26, 2.26, 16.47], [6.78, 9.04, 17.9], [4.52, 11.29, 18.99], [6.78, 9.04, 21.28], [4.51, 11.3, 22.4], [4.51, 9.01, 23.78], [-2.24, 2.25, 23.78], [6.77, 9.03, 25.2], [4.49, 11.34, 26.2], [-3.84, 7.43, 44.58], [-3.84, 10.44, 44.62], [-6.85, 7.43, 41.64], [-3.84, 7.43, 41.62], [-3.84, 7.43, 38.62], [-6.85, 7.43, 38.62], [-6.85, 7.43, 35.6], [-3.84, 7.43, 35.6], [-3.83, 7.44, 32.59], [-6.85, 7.42, 32.58], [-6.85, 7.42, 29.64], [-3.82, 7.45, 29.64], [-0.83, 10.44, 44.58], [-0.82, 13.45, 44.62], [-3.83, 10.44, 41.64], [-0.82, 10.44, 41.62], [-0.83, 10.44, 38.62], [-3.84, 10.44, 38.62], [-3.84, 10.44, 35.6], [-0.83, 10.44, 35.6], [-0.84, 10.43, 32.59], [-3.85, 10.45, 32.6], [-3.85, 10.45, 29.61], [-0.85, 10.42, 29.62], [2.19, 13.45, 44.58], [-6.85, 7.43, 44.62], [-0.82, 13.46, 41.64], [2.19, 13.46, 41.62], [2.18, 13.45, 38.62], [-0.83, 13.45, 38.62], [-0.83, 13.45, 35.6], [2.18, 13.45, 35.6], [2.19, 13.45, 32.57], [-0.81, 13.45, 32.58], [-0.82, 13.45, 29.65], [2.19, 13.46, 29.44], [-0.83, 4.42, 44.58], [-0.82, 7.43, 44.62], [-3.83, 4.42, 41.64], [-0.82, 4.42, 41.62], [-0.83, 4.42, 38.62], [-3.84, 4.42, 38.62], [-3.84, 4.42, 35.6], [-0.83, 4.42, 35.6], [-0.84, 4.42, 32.58], [-3.85, 4.42, 32.58], [-3.85, 4.41, 29.64], [-0.85, 4.42, 29.56], [2.19, 7.43, 44.58], [2.19, 10.44, 44.62], [-0.82, 7.43, 41.64], [2.19, 7.43, 41.62], [2.18, 7.43, 38.62], [-0.83, 7.43, 38.62], [-0.83, 7.43, 35.6], [2.18, 7.43, 35.6], [2.18, 7.44, 32.58], [-0.82, 7.42, 32.6], [-0.82, 7.42, 29.61], [2.19, 7.45, 29.56], [5.2, 10.44, 44.58], [-3.84, 4.42, 44.62], [2.19, 10.44, 41.64], [5.2, 10.44, 41.62], [5.2, 10.44, 38.62], [2.18, 10.44, 38.62], [2.18, 10.44, 35.6], [5.2, 10.44, 35.6], [5.21, 10.43, 32.59], [2.18, 10.46, 32.58], [2.18, 10.45, 29.65], [5.22, 10.42, 29.63], [-6.85, 10.44, 44.58], [2.19, 4.42, 44.62], [-0.82, 1.41, 41.64], [-6.85, 10.44, 41.62], [-6.85, 10.44, 38.62], [-0.83, 1.41, 38.62], [-0.83, 1.41, 35.6], [-6.85, 10.44, 35.6], [-6.85, 10.43, 32.58], [-0.82, 1.42, 32.6], [-0.81, 1.42, 29.62], [-6.85, 10.42, 29.55], [-3.84, 13.45, 44.58], [5.2, 7.43, 44.62], [2.19, 4.42, 41.64], [-3.84, 13.46, 41.62], [-3.84, 13.45, 38.62], [2.18, 4.42, 38.62], [2.18, 4.42, 35.6], [-3.84, 13.45, 35.6], [-3.83, 13.45, 32.58], [2.18, 4.42, 32.59], [2.18, 4.42, 29.7], [-3.82, 13.46, 29.56], [-0.83, 16.47, 44.58], [-0.82, 1.41, 44.62], [5.2, 7.43, 41.64], [-0.82, 16.47, 41.62], [-0.83, 16.46, 38.62], [5.2, 7.43, 38.62], [5.2, 7.43, 35.6], [-0.83, 16.46, 35.6], [-0.84, 16.48, 32.59], [5.18, 7.42, 32.6], [5.19, 7.42, 29.61], [-0.85, 16.49, 29.64]], "largest_force_eV_per_A": 0.053}, "run_times": ["structure search with the learned potential PET-MAD and D3 (252 atoms): 197 s on 16 vCPUs (AMD EPYC).", "r²SCAN+rVV10 potentials and edges of a bulk crystal in our DFT code, 2 runs (2 to 6 atoms): 4 s each on 16 vCPUs (AMD EPYC).", "HSE06 band edges of a bulk crystal in our DFT code, 2 runs (2 to 6 atoms): 4 to 5 s each on 16 vCPUs (AMD EPYC).", "r²SCAN+rVV10 relaxation of a slab in our DFT code, 3 runs (108 to 252 atoms): 51 to 582 s each on 16 vCPUs (AMD EPYC).", "r²SCAN+rVV10 single point of a slab in our DFT code, 3 runs (108 to 252 atoms): 69 to 388 s each on 16 vCPUs (AMD EPYC)."]}